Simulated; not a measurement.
{"material": "Pnma YF₃(101) on P-3m1 La₂O₃(0001)", "family": "junctions of semiconductors and insulators", "design": {"substrate": "La2O3", "film": "YF3", "fit": 1}, "method": "One abrupt interface between two stoichiometric slabs in vacuum, at 0 K, with the film strained to the substrate. Indices are on the axes of each space group's standard setting. Each crystal was relaxed beforehand in r²SCAN+rVV10 in VASP. The learned potential PET-MAD ranked its faces and endings, and with D3 chose the arrangement, and but for magnetic metals and some other magnets set the film's thinning and inner displacements and each slab's far face, which DFT holds as they are. r²SCAN+rVV10 in our DFT code (PAW, 480 eV, dipole correction) relaxed up to 6 Å on each side of the interface, and the same atoms of each slab alone, for up to three pairs of endings. The values are those of the pair with the highest work of separation less the cost of its two cuts, which is the potential's less what the bare slabs gain in DFT. Band edges are those of the unstrained bulk crystals in HSE06, plus any spin–orbit shift from r²SCAN in VASP, lined up by the atoms' potentials in each slab's middle, and followed to the interface along any field there.", "check_against_measurements": {"summary": "The valence offsets were compared with published measurements on 103 pairs, whatever face was measured, and the conduction offsets on 40, many of them derived from measured gaps. They were 0.91 and 0.93 eV off (root mean square). Half of the valence offsets were within 0.38 eV, but 19 missed by over 1 eV, and the worst by 3.9 eV. Sorted afterwards, those with a face that is said to be made neutral by a partly filled plane, or with a warning of a field, did no better than predicting no change, and those with a gap of over 6 eV were about 1.2 eV off. The work and the dipole are unchecked. About a fifth of the library was added after this comparison: most of its magnets, ordered alloys and semimetals, every crystal of over 24 atoms, and those with Pr, Nd or a noble gas.", "properties": {"valence offset": {"bar": "missed, with a mean error in a change of 0.92 eV, against a bar of 0.35 and 1.76 for predicting no change", "least_change_taken_as_resolved": "0.95 eV"}, "conduction offset": {"bar": "missed, with a mean error in a change of 0.70 eV, against a bar of 0.35 and 1.42 for predicting no change", "least_change_taken_as_resolved": "0.95 eV"}}}, "warnings": ["Nothing tests how far the two crystals would react in time, or whether this interface could be grown. Other faces, endings or oxygen contents can give very different values."], "caution": "Some of these results are doubtful; see the notes after them.", "substrate": {"formula": "La2O3", "space_group": "P-3m1", "lattice_lengths_A": [3.924, 3.924, 6.077], "face": "(0001)", "cells_in_the_ending": 1, "outer_planes_before_relaxing": "O, La at 0.7 Å, O at 2.1 Å", "on_the_relaxed_bare_face": "each element's outermost atom lies at a depth of 0.0 Å for O and 0.6 Å for La", "hse06_gap_eV": 5.27, "r2scan_rvv10_gap_without_spin_orbit_coupling_eV": 4.18, "spin_orbit_coupling_included": true, "bare_ionisation_energy_eV": 6.37, "bare_electron_affinity_eV": 1.09}, "film": {"formula": "YF3", "space_group": "Pnma", "lattice_lengths_A": [6.37, 6.835, 4.34], "face": "(101)", "cells_in_the_ending": 1, "outer_planes_before_relaxing": "F, F at 0.6 Å, F₂ at 1.0 Å, Y at 1.3 Å (the cut goes through a plane of F₂, and leaves it partly filled, with F)", "on_the_relaxed_bare_face": "each element's outermost atom lies at a depth of 0.0 Å for F and 1.3 Å for Y", "note": "The lattice lengths are the unstrained crystal's, and the bare levels the strained film's.", "hse06_gap_eV": 10.31, "r2scan_rvv10_gap_without_spin_orbit_coupling_eV": 8.72, "spin_orbit_coupling_included": true, "bare_ionisation_energy_eV": 10.87, "bare_electron_affinity_eV": 0.55}, "fit": "1 cell of YF₃(101) on 4 of La₂O₃(0001), with [010] along [1-100], in 53.3 Å² and 156 atoms; the film is strained by +1.8% and −0.6% in the plane and −0.4% along its normal", "values": {"valence_offset_eV": -3.7, "conduction_offset_eV": 1.34, "work_of_separation_J_per_m2": 1.25, "shortest_distance_across_A": 2.14, "interface_dipole_eV": 0.8, "alignment": "straddling (type I), with the lower conduction edge in La₂O₃ and the higher valence edge in La₂O₃"}, "standard_errors": {}, "definitions": {"valence_offset_eV": "The film's valence edge less the substrate's.", "conduction_offset_eV": "The film's conduction edge less the substrate's.", "work_of_separation_J_per_m2": "The energy to part the interface into two relaxed slabs, with the film still strained.", "shortest_distance_across_A": "The shortest distance between an atom of the substrate and one of the film.", "interface_dipole_eV": "How far joining raises the film's levels against the substrate's, from where a common vacuum level puts them."}, "search": ["the learned potential PET-MAD, with D3's dispersion, relaxed 32 placings, and has a work of separation of 1.40 J/m² for this one", "La₂O₃ ends, before relaxing and in one cell of its face, in O, La at 0.7 Å, O at 2.1 Å", "YF₃ ends, before relaxing and in one cell of its face, in F, F at 0.6 Å, F₂ at 1.0 Å, Y at 1.3 Å (the cut goes through a plane of F₂, and leaves it partly filled, with F)"], "other_endings": [], "bonding": "shortest distance across 2.14 Å (Y–O, the film's atom first); contacts within 1.17 times their covalent radii and 0.7 Å of both atoms' shortest: Y–O 3.7 per nm² at 2.14–2.26 Å, F–La 11.2 per nm² at 2.47–2.84 Å", "structure": {"cell_A": [[0.0, 6.797, 0.0], [-7.848, 0.0, 0.0], [0.0, 0.0, 53.76]], "symbols": "O La O La O O La O La O O La O La O O La O La O O La O La O O La O La O O La O La O O La O La O O La O La O O La O La O O La O La O O La O La O F F F F Y Y F F F F Y Y F F F F F F F F Y Y F F F F Y Y F F F F F F F F Y Y F F F F Y Y F F F F F F F F Y Y F F F F Y Y F F F F F F F F Y Y F F F F Y Y F F F F F F F F Y Y F F F F Y Y F F F F", "substrate_atoms": 60, "positions_from_the_learned_potential_A": [[-3.93, 2.26, 7.32], [-1.96, 1.13, 7.95], [-3.92, 0.01, 9.48], [-3.93, 2.26, 10.98], [-1.96, 1.13, 11.65], [-3.92, 2.27, 13.41], [-1.96, 1.13, 14.07], [-3.92, 0.0, 15.56], [-3.92, 2.27, 17.05], [-1.96, 1.13, 17.71], [-3.94, 2.26, 19.68], [-1.94, 1.03, 20.19], [-3.65, 6.57, 21.64], [-3.93, 2.47, 23.02], [-1.98, 1.34, 23.88], [-5.89, 5.66, 7.32], [-3.93, 4.53, 7.95], [-5.88, 3.4, 9.48], [-5.89, 5.66, 10.98], [-3.92, 4.53, 11.65], [-5.89, 5.66, 13.41], [-3.92, 4.53, 14.07], [-5.89, 3.4, 15.56], [-5.89, 5.66, 17.05], [-3.92, 4.53, 17.71], [-5.88, 5.71, 19.45], [-3.93, 4.61, 20.15], [-5.88, 3.92, 21.82], [-5.75, 5.74, 23.29], [-3.81, 4.51, 24.0], [-0.0, 2.26, 7.32], [-5.89, 1.13, 7.95], [-7.85, 0.01, 9.48], [-0.0, 2.26, 10.98], [-5.88, 1.13, 11.65], [-0.0, 2.27, 13.41], [-5.89, 1.13, 14.07], [0.0, 0.0, 15.56], [-0.0, 2.27, 17.05], [-5.89, 1.13, 17.71], [-7.83, 2.24, 19.56], [-5.92, 1.09, 20.22], [-0.31, 6.55, 21.59], [-7.81, 2.49, 23.26], [-5.95, 1.25, 22.66], [-1.96, 5.66, 7.32], [-0.0, 4.53, 7.95], [-1.96, 3.4, 9.48], [-1.96, 5.66, 10.98], [-7.85, 4.53, 11.65], [-1.96, 5.66, 13.41], [-0.0, 4.53, 14.07], [-1.96, 3.4, 15.56], [-1.96, 5.66, 17.05], [-0.0, 4.53, 17.71], [-1.97, 5.64, 19.38], [-0.01, 4.57, 20.18], [-1.81, 3.54, 21.84], [-1.91, 5.69, 23.22], [-7.81, 4.64, 24.24], [-4.84, 4.48, 46.44], [-0.79, 4.48, 45.86], [-2.54, 6.54, 45.67], [-2.55, 2.42, 45.66], [-6.6, 4.48, 45.12], [-2.96, 4.48, 44.99], [-7.24, 6.65, 44.88], [-7.24, 2.32, 44.88], [-4.87, 5.86, 44.35], [-4.88, 3.1, 44.34], [-1.44, 1.08, 44.33], [-5.65, 1.08, 43.71], [-1.6, 5.75, 43.49], [-1.6, 3.21, 43.49], [-3.39, 1.08, 43.1], [-6.96, 4.48, 42.94], [-7.69, 1.08, 42.55], [-3.56, 4.48, 42.24], [-5.31, 6.62, 41.89], [-5.31, 2.34, 41.89], [-1.37, 4.48, 41.62], [-5.55, 4.48, 41.12], [-1.94, 6.62, 41.07], [-1.94, 2.34, 41.08], [-7.44, 5.75, 40.74], [-7.44, 3.21, 40.73], [-3.82, 1.08, 40.66], [-0.22, 1.08, 40.21], [-4.09, 5.75, 39.89], [-4.09, 3.21, 39.89], [-5.84, 1.08, 39.49], [-1.68, 4.47, 39.35], [-2.34, 1.08, 38.88], [-6.02, 4.47, 38.74], [-7.77, 6.6, 38.34], [-7.78, 2.35, 38.34], [-3.8, 4.48, 38.02], [-0.2, 4.48, 37.57], [-4.43, 6.6, 37.49], [-4.42, 2.34, 37.5], [-2.07, 5.75, 37.16], [-2.08, 3.21, 37.16], [-6.31, 1.08, 37.09], [-2.7, 1.08, 36.64], [-6.58, 5.75, 36.32], [-6.57, 3.21, 36.32], [-0.48, 1.08, 35.92], [-4.16, 4.47, 35.77], [-4.83, 1.08, 35.31], [-0.66, 4.47, 35.16], [-2.41, 6.6, 34.76], [-2.42, 2.35, 34.76], [-6.29, 4.48, 34.44], [-2.69, 4.48, 33.99], [-6.92, 6.6, 33.92], [-6.91, 2.34, 33.92], [-4.56, 5.75, 33.59], [-4.57, 3.21, 33.59], [-0.95, 1.08, 33.52], [-5.19, 1.08, 33.06], [-1.22, 5.75, 32.75], [-1.21, 3.21, 32.75], [-2.97, 1.08, 32.35], [-6.65, 4.47, 32.2], [-7.31, 1.08, 31.74], [-3.15, 4.47, 31.59], [-4.9, 6.6, 31.19], [-4.91, 2.35, 31.19], [-0.93, 4.48, 30.87], [-5.17, 4.47, 30.44], [-1.52, 6.61, 30.36], [-1.53, 2.37, 30.38], [-7.04, 5.74, 29.99], [-7.05, 3.22, 29.98], [-3.39, 1.08, 30.01], [-7.66, 1.09, 29.5], [-3.65, 5.71, 29.25], [-3.66, 3.18, 29.16], [-5.43, 1.09, 28.8], [-1.31, 4.52, 28.45], [-1.84, 1.13, 28.25], [-5.53, 4.44, 27.95], [-7.41, 6.57, 27.59], [-7.36, 2.4, 27.55], [-3.32, 4.52, 27.35], [-7.52, 4.49, 26.5], [-3.83, 6.69, 27.01], [-3.92, 2.47, 26.67], [-1.73, 5.74, 26.04], [-1.6, 3.26, 26.16], [-5.79, 1.08, 26.53], [-2.14, 1.13, 26.02], [-5.86, 5.76, 25.75], [-6.15, 2.95, 25.33], [-7.71, 0.9, 25.29], [-4.35, 0.81, 24.79]], "relaxed_positions_A": [[-3.93, 2.26, 7.32], [-1.96, 1.13, 7.95], [-3.92, 0.01, 9.48], [-3.93, 2.26, 10.98], [-1.96, 1.13, 11.65], [-3.92, 2.27, 13.41], [-1.96, 1.13, 14.07], [-3.92, 0.0, 15.56], [-3.92, 2.27, 17.05], [-1.96, 1.13, 17.71], [-3.94, 2.26, 19.72], [-1.94, 1.04, 20.19], [-3.68, 6.56, 21.67], [-3.93, 2.45, 23.01], [-1.99, 1.31, 23.87], [-5.89, 5.66, 7.32], [-3.93, 4.53, 7.95], [-5.88, 3.4, 9.48], [-5.89, 5.66, 10.98], [-3.92, 4.53, 11.65], [-5.89, 5.66, 13.41], [-3.92, 4.53, 14.07], [-5.89, 3.4, 15.56], [-5.89, 5.66, 17.05], [-3.92, 4.53, 17.71], [-5.88, 5.71, 19.46], [-3.93, 4.61, 20.14], [-5.89, 3.88, 21.83], [-5.74, 5.72, 23.29], [-3.8, 4.49, 24.02], [-0.0, 2.26, 7.32], [-5.89, 1.13, 7.95], [-7.85, 0.01, 9.48], [-0.0, 2.26, 10.98], [-5.88, 1.13, 11.65], [0.0, 2.27, 13.41], [-5.89, 1.13, 14.07], [0.0, 0.0, 15.56], [0.0, 2.27, 17.05], [-5.89, 1.13, 17.71], [-7.83, 2.25, 19.59], [-5.92, 1.09, 20.23], [-0.29, 6.57, 21.61], [-7.81, 2.46, 23.25], [-5.95, 1.23, 22.72], [-1.96, 5.66, 7.32], [-0.0, 4.53, 7.95], [-1.96, 3.4, 9.48], [-1.96, 5.66, 10.98], [-7.85, 4.53, 11.65], [-1.96, 5.66, 13.41], [0.0, 4.53, 14.07], [-1.96, 3.4, 15.56], [-1.96, 5.66, 17.05], [0.0, 4.53, 17.71], [-1.97, 5.64, 19.4], [-0.0, 4.57, 20.17], [-1.83, 3.53, 21.84], [-1.91, 5.67, 23.21], [-7.82, 4.62, 24.25], [-4.83, 4.48, 46.41], [-0.78, 4.48, 45.83], [-2.53, 6.54, 45.64], [-2.53, 2.42, 45.64], [-6.58, 4.48, 45.09], [-2.95, 4.48, 44.96], [-7.23, 6.64, 44.85], [-7.23, 2.31, 44.85], [-4.86, 5.86, 44.32], [-4.86, 3.09, 44.31], [-1.42, 1.08, 44.3], [-5.64, 1.08, 43.68], [-1.59, 5.74, 43.46], [-1.59, 3.21, 43.46], [-3.37, 1.08, 43.07], [-6.95, 4.47, 42.91], [-7.67, 1.08, 42.52], [-3.54, 4.47, 42.21], [-5.3, 6.61, 41.86], [-5.3, 2.34, 41.86], [-1.35, 4.47, 41.6], [-5.54, 4.48, 41.09], [-1.92, 6.61, 41.04], [-1.92, 2.33, 41.05], [-7.42, 5.75, 40.71], [-7.43, 3.21, 40.7], [-3.81, 1.08, 40.63], [-0.2, 1.07, 40.18], [-4.07, 5.75, 39.86], [-4.07, 3.21, 39.86], [-5.83, 1.08, 39.46], [-1.66, 4.47, 39.32], [-2.32, 1.08, 38.85], [-6.01, 4.47, 38.71], [-7.76, 6.6, 38.31], [-7.76, 2.35, 38.31], [-3.79, 4.48, 37.99], [-0.19, 4.47, 37.54], [-4.42, 6.6, 37.46], [-4.41, 2.34, 37.47], [-2.06, 5.75, 37.13], [-2.07, 3.21, 37.13], [-6.29, 1.08, 37.06], [-2.69, 1.07, 36.61], [-6.56, 5.75, 36.29], [-6.56, 3.21, 36.29], [-0.47, 1.08, 35.89], [-4.15, 4.47, 35.74], [-4.81, 1.08, 35.28], [-0.65, 4.47, 35.14], [-2.4, 6.6, 34.73], [-2.4, 2.35, 34.73], [-6.27, 4.48, 34.41], [-2.67, 4.47, 33.96], [-6.9, 6.6, 33.89], [-6.9, 2.34, 33.89], [-4.55, 5.75, 33.56], [-4.55, 3.21, 33.56], [-0.93, 1.08, 33.49], [-5.18, 1.07, 33.04], [-1.2, 5.75, 32.72], [-1.2, 3.21, 32.72], [-2.96, 1.08, 32.32], [-6.64, 4.47, 32.17], [-7.3, 1.08, 31.71], [-3.14, 4.47, 31.56], [-4.89, 6.6, 31.16], [-4.89, 2.35, 31.16], [-0.91, 4.48, 30.84], [-5.17, 4.46, 30.37], [-1.52, 6.6, 30.35], [-1.53, 2.36, 30.36], [-7.04, 5.74, 29.98], [-7.05, 3.21, 29.98], [-3.39, 1.07, 29.97], [-7.67, 1.08, 29.46], [-3.64, 5.7, 29.23], [-3.65, 3.18, 29.14], [-5.43, 1.09, 28.81], [-1.32, 4.52, 28.45], [-1.83, 1.13, 28.24], [-5.52, 4.44, 27.96], [-7.4, 6.56, 27.6], [-7.35, 2.4, 27.57], [-3.31, 4.52, 27.31], [-7.52, 4.49, 26.49], [-3.83, 6.69, 27.02], [-3.93, 2.47, 26.68], [-1.72, 5.74, 26.05], [-1.6, 3.25, 26.18], [-5.8, 1.08, 26.52], [-2.17, 1.12, 26.0], [-5.86, 5.77, 25.75], [-6.14, 2.95, 25.36], [-7.73, 0.92, 25.32], [-4.32, 0.81, 24.82]], "largest_force_eV_per_A": 0.06}, "notes_on_the_results": {"warnings": ["YF₃'s bare levels, and so the dipole, are those of its partly filled plane, and may be far from a real surface's. So may the line-up, where the crystals hardly bond."]}, "run_times": ["structure search with the learned potential PET-MAD and D3 (156 atoms): 277 s on 16 vCPUs (AMD EPYC).", "r²SCAN+rVV10 potentials and edges of a bulk crystal in our DFT code, 2 runs (5 to 16 atoms): 5 to 6 s each on 16 vCPUs (AMD EPYC).", "HSE06 band edges of a bulk crystal in our DFT code, 2 runs (5 to 16 atoms): 7 to 9 s each on 16 vCPUs (AMD EPYC, Intel Xeon).", "r²SCAN+rVV10 relaxation of a slab in our DFT code, 3 runs (60 to 156 atoms): 39 to 820 s each on 16 vCPUs (AMD EPYC, Intel Xeon).", "r²SCAN+rVV10 single point of a slab in our DFT code, 3 runs (60 to 156 atoms): 20 to 235 s each on 16 vCPUs (AMD EPYC, Intel Xeon)."]}